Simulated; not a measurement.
{"material": "Fd-3m TiW(100) [bcc (100)] on P4₂/mmc PtS(101)", "family": "metals on semiconductors and insulators", "design": {"substrate": "PtS", "film": "TiW", "fit": 1}, "method": "One abrupt interface between two stoichiometric slabs in vacuum, at 0 K, with the film strained to the substrate. Indices are on the axes of each space group's standard setting. Each crystal was relaxed beforehand in r²SCAN+rVV10 in VASP. The learned potential PET-MAD ranked its faces and endings, and with D3 chose the arrangement, and but for magnetic metals and some other magnets set the film's thinning and inner displacements and each slab's far face, which DFT holds as they are. r²SCAN+rVV10 in our DFT code (PAW, 480 eV, dipole correction) relaxed up to 6 Å on each side of the interface, and the same atoms of each slab alone, for up to three pairs of endings. The values are those of the pair with the highest work of separation less the cost of its two cuts, which is the potential's less what the bare slabs gain in DFT. Band edges are those of the unstrained bulk crystals in HSE06, plus any spin–orbit shift from r²SCAN in VASP, lined up by the atoms' potentials in each slab's middle, and followed to the interface along any field there.", "check_against_measurements": {"summary": "The barriers were compared with published measurements on 249 pairs, whatever face was measured and with a pair's two barriers related by its measured gap, and were 0.45 eV off for electrons and 0.53 for holes (root mean square), with the largest misses on wide gaps. Their differences between two substrates under one metal beat predicting none, though for electrons only narrowly without the gaps of over 5 eV, but those between two metals on one substrate didn't: they were 0.44 eV off against 0.38, though 70% of those measured at 0.2 eV or more had the right sign. The works were compared with those of 62 pairs, mostly from liquid drops on ceramics or glass and then raised by 28% (the median by which the solid metals' calculated surface energies exceed their liquids' measured surface tensions), and were 0.76 J/m² too high on average, most of all on nitrides, SiC and diamond, and their differences were worse than predicting none (1.04 against 0.54 J/m²). The dipole is unchecked. Where two metals' barriers were calculated to differ by 0.65 eV or more, the measured difference was typically a third of that, so a ranking of metals is the calculation's, and may not hold in real contacts. The 25 electron barriers that were calculated at 0.6 eV or less, with 1.5 eV or more for holes, were 0.5 eV too low on average. About a fifth of the library was added after this comparison: most of its magnets, ordered alloys and semimetals, every crystal of over 24 atoms, and those with Pr, Nd or a noble gas. Eleven electron barriers with those metals, seven of them Cr's, were then 0.77 eV off, or 0.43 without Cr on BN, which was 2.2 eV too low. Three more were stopped unfinished.", "properties": {"electron barrier": {"bar": "missed, with an error in a change of substrate of 0.63 eV, against a bar of 0.40 and 1.31 for predicting no change", "least_change_taken_as_resolved": "0.65 eV"}, "hole barrier": {"bar": "missed, with an error in a change of substrate of 0.80 eV, against a bar of 0.40 and 1.71 for predicting no change", "least_change_taken_as_resolved": "0.8 eV"}}, "failed": {"a barrier's change between two metals on one substrate": "an error of 0.44 eV, against a bar of 0.40 and 0.38 for predicting no change", "work of separation": "an error in a change of 1.04 J/m², against a bar of 0.45 and 0.54 for predicting no change"}}, "known_limit": "Against measurements of liquid metals on crystals with a gap, this method's works of separation did worse than predicting no change. They are those of ideal, clean faces, and can be many times the measured ones, above all on diamond, SiC and nitrides.", "warnings": ["TiW is a small ordered cell, which stands for a crystal whose mixed atoms are usually disordered.", "Nothing tests how far the two crystals would react in time, or whether this interface could be grown. Other faces, endings or oxygen contents can give very different values."], "caution": "Some of these results are doubtful; see the notes after them.", "substrate": {"formula": "PtS", "space_group": "P4_2/mmc", "lattice_lengths_A": [3.476, 3.476, 6.121], "face": "(101)", "cells_in_the_ending": 1, "outer_planes_before_relaxing": "S, Pt₂ at 0.8 Å, S at 1.5 Å", "on_the_relaxed_bare_face": "each element's outermost atom lies at a depth of 0.0 Å for S and 0.8 Å for Pt", "hse06_gap_eV": 1.57, "r2scan_rvv10_gap_without_spin_orbit_coupling_eV": 0.8, "spin_orbit_coupling_included": true, "bare_ionisation_energy_eV": 6.04, "bare_electron_affinity_eV": 4.47}, "film": {"formula": "TiW", "space_group": "Fd-3m", "lattice_lengths_A": [6.341, 6.341, 6.341], "face": "(100)", "cells_in_the_ending": 1, "outer_planes_before_relaxing": "TiW, TiW at 1.6 Å", "on_the_relaxed_bare_face": "each element's outermost atom lies at a depth of 0.0 Å for Ti and 0.2 Å for W", "note": "The lattice lengths are the unstrained crystal's, and the bare levels the strained film's.", "bare_work_function_eV": 3.94}, "fit": "5 cells of TiW(100) on 4 of PtS(101), with [031] along [1-2-1], in 97.9 Å² and 208 atoms; the film is strained by −0.7% and −1.9% in the plane and +1.8% along its normal", "values": {"electron_barrier_eV": 0.97, "hole_barrier_eV": 0.59, "work_of_separation_J_per_m2": 4.28, "shortest_distance_across_A": 2.36, "interface_dipole_eV": -1.51}, "standard_errors": {}, "definitions": {"electron_barrier_eV": "The substrate's conduction edge less the Fermi level.", "hole_barrier_eV": "The Fermi level less the substrate's valence edge.", "work_of_separation_J_per_m2": "The energy to part the interface into two relaxed slabs, with the film still strained.", "shortest_distance_across_A": "The shortest distance between an atom of the substrate and one of the film.", "interface_dipole_eV": "How far joining raises the film's levels against the substrate's, from where a common vacuum level puts them."}, "search": ["the learned potential PET-MAD, with D3's dispersion, relaxed 32 placings, and has a work of separation of 4.68 J/m² for this one", "PtS ends, before relaxing and in one cell of its face, in S, Pt₂ at 0.8 Å, S at 1.5 Å", "TiW ends, before relaxing and in one cell of its face, in TiW, TiW at 1.6 Å", "TiW's indices are on its ordered cell's axes, and its (100) is the (100) face of its parent bcc"], "other_endings": [], "bonding": "shortest distance across 2.36 Å (Ti–S, the film's atom first); contacts within 1.17 times their covalent radii and 0.7 Å of both atoms' shortest: Ti–S 10.2 per nm² at 2.36–2.88 Å, W–S 8.2 per nm² at 2.38–2.60 Å, Ti–Pt 15.3 per nm² at 2.53–3.04 Å, W–Pt 15.3 per nm² at 2.58–3.18 Å", "structure": {"cell_A": [[6.953, 7.04, 0.0], [-6.953, 7.04, 0.0], [0.0, 0.0, 50.4]], "symbols": "S Pt Pt S S Pt Pt S S Pt Pt S S Pt Pt S S Pt Pt S S Pt Pt S S Pt Pt S S Pt Pt S S Pt Pt S S Pt Pt S S Pt Pt S S Pt Pt S S Pt Pt S S Pt Pt S S Pt Pt S S Pt Pt S S Pt Pt S S Pt Pt S S Pt Pt S S Pt Pt S S Pt Pt S S Pt Pt S S Pt Pt S S Pt Pt S S Pt Pt S S Pt Pt S S Pt Pt S S Pt Pt S S Pt Pt S S Pt Pt S S Pt Pt S S Pt Pt S Ti W Ti W Ti W Ti W Ti W Ti W Ti W Ti W Ti W Ti W Ti W Ti W Ti W Ti W Ti W Ti W Ti W Ti W Ti W Ti W Ti W Ti W Ti W Ti W Ti W Ti W Ti W Ti W Ti W Ti W Ti W Ti W Ti W Ti W Ti W Ti W Ti W Ti W Ti W Ti W", "substrate_atoms": 128, "positions_from_the_learned_potential_A": [[-3.48, 10.49, 7.58], [-1.74, 9.18, 8.37], [3.48, 5.55, 8.39], [-3.48, 7.8, 9.04], [3.48, 5.12, 10.59], [-1.74, 10.82, 11.31], [-3.48, 7.31, 11.31], [-3.47, 9.49, 12.07], [3.48, 6.83, 13.57], [5.21, 5.5, 14.33], [-3.48, 9.01, 14.33], [3.48, 4.16, 15.09], [-3.48, 8.54, 16.6], [-1.74, 7.21, 17.35], [3.48, 3.69, 17.35], [3.48, 5.88, 18.11], [-3.48, 10.26, 19.62], [-1.74, 8.93, 20.38], [3.48, 5.41, 20.38], [-3.48, 7.6, 21.13], [3.48, 4.94, 22.64], [-1.74, 10.65, 23.4], [-3.48, 7.13, 23.4], [-3.48, 9.31, 24.15], [3.4, 6.59, 25.66], [5.13, 5.26, 26.43], [-3.59, 8.73, 26.42], [3.45, 3.86, 27.32], [-4.49, 7.46, 28.23], [-2.25, 7.45, 28.57], [-2.8, 9.63, 30.09], [2.97, 5.37, 30.53], [-0.0, 3.45, 7.58], [1.74, 2.14, 8.37], [0.0, 5.55, 8.39], [0.0, 0.76, 9.04], [0.0, 5.12, 10.59], [1.74, 3.78, 11.31], [0.0, 0.27, 11.31], [0.0, 2.45, 12.07], [-0.0, 6.83, 13.57], [1.74, 5.5, 14.33], [-0.0, 1.98, 14.33], [0.0, 4.16, 15.09], [-0.0, 1.5, 16.6], [-5.21, 7.21, 17.35], [-0.0, 3.69, 17.35], [0.0, 5.88, 18.11], [0.0, 3.22, 19.62], [1.74, 1.89, 20.38], [0.0, 5.41, 20.38], [0.0, 0.56, 21.13], [-0.0, 4.94, 22.64], [1.74, 3.61, 23.4], [0.0, 0.09, 23.4], [-0.0, 2.28, 24.15], [0.02, 6.55, 25.64], [1.71, 5.22, 26.48], [-0.19, 1.86, 26.51], [-0.05, 4.04, 27.45], [-0.6, 1.31, 28.75], [-5.52, 8.33, 30.14], [0.0, 3.95, 29.94], [-1.35, 6.69, 30.62], [-0.0, 10.49, 7.58], [1.74, 9.18, 8.37], [0.0, 12.59, 8.39], [0.0, 7.8, 9.04], [0.0, 12.16, 10.59], [1.74, 10.82, 11.31], [0.0, 7.31, 11.31], [0.0, 9.49, 12.07], [-0.0, 13.87, 13.57], [-5.21, 5.5, 14.33], [0.0, 9.01, 14.33], [-0.0, 11.2, 15.09], [-0.0, 8.54, 16.6], [1.74, 7.21, 17.35], [-0.0, 10.73, 17.35], [-0.0, 12.92, 18.11], [-0.0, 10.26, 19.62], [1.74, 8.93, 20.38], [-0.0, 12.45, 20.38], [-0.0, 7.6, 21.13], [-0.0, 11.98, 22.64], [1.74, 10.65, 23.4], [0.0, 7.13, 23.4], [-0.0, 9.31, 24.15], [-0.11, 13.72, 25.68], [1.68, 12.33, 26.37], [0.1, 8.78, 26.31], [-0.03, 10.96, 27.05], [-0.06, 8.08, 28.43], [1.51, 8.2, 30.16], [-0.2, 10.22, 29.32], [-0.29, 12.43, 29.78], [3.48, 10.49, 7.58], [-1.74, 2.14, 8.37], [-3.47, 5.55, 8.39], [3.48, 7.8, 9.04], [-3.47, 5.12, 10.59], [-1.74, 3.78, 11.31], [3.48, 7.31, 11.31], [3.48, 9.49, 12.07], [-3.48, 6.83, 13.57], [-1.74, 5.5, 14.33], [3.48, 9.01, 14.33], [-3.48, 4.16, 15.09], [3.48, 8.54, 16.6], [5.21, 7.21, 17.35], [-3.48, 3.69, 17.35], [-3.48, 5.88, 18.11], [3.48, 10.26, 19.62], [-1.74, 1.89, 20.38], [-3.48, 5.41, 20.38], [3.48, 7.6, 21.13], [-3.48, 4.94, 22.64], [-1.74, 3.61, 23.4], [3.48, 7.13, 23.4], [3.48, 9.31, 24.15], [-3.5, 6.57, 25.59], [-1.78, 5.33, 26.51], [3.37, 8.84, 26.4], [-3.55, 3.98, 27.23], [3.24, 8.11, 28.55], [4.82, 6.56, 29.13], [4.12, 9.62, 30.15], [-4.19, 5.33, 30.61], [5.61, 6.79, 42.82], [-5.5, 8.19, 42.56], [0.75, 13.12, 41.19], [-0.64, 1.86, 41.18], [-5.51, 8.2, 39.59], [5.62, 6.79, 39.55], [-0.64, 1.86, 37.96], [0.75, 13.13, 37.96], [5.61, 6.8, 36.37], [-5.51, 8.21, 36.36], [0.75, 13.15, 34.77], [-0.64, 1.89, 34.75], [-5.52, 8.26, 33.15], [5.63, 6.8, 33.2], [-0.7, 1.85, 31.41], [0.76, 13.19, 31.75], [-4.12, 5.39, 42.82], [-1.33, 6.78, 42.56], [-2.03, 4.67, 41.19], [-3.42, 7.49, 41.18], [-1.34, 6.79, 39.59], [-4.12, 5.38, 39.55], [-3.42, 7.49, 37.96], [-2.03, 4.68, 37.96], [-4.11, 5.38, 36.36], [-1.33, 6.78, 36.35], [-2.02, 4.66, 34.72], [-3.43, 7.5, 34.75], [-1.34, 6.76, 33.2], [-4.12, 5.38, 33.22], [-3.45, 7.5, 31.42], [-2.04, 4.67, 31.6], [-2.73, 9.61, 42.82], [0.06, 11.01, 42.56], [-0.64, 8.9, 41.19], [-2.03, 11.72, 41.18], [0.05, 11.01, 39.59], [-2.73, 9.6, 39.55], [-2.03, 11.72, 37.96], [-0.64, 8.9, 37.96], [-2.73, 9.6, 36.36], [0.06, 11.0, 36.37], [-0.65, 8.88, 34.72], [-2.03, 11.7, 34.77], [0.05, 11.01, 33.23], [-2.74, 9.61, 33.15], [-1.84, 11.7, 31.39], [-0.68, 8.85, 31.66], [1.44, 8.2, 42.82], [4.23, 9.6, 42.56], [3.53, 7.49, 41.19], [2.14, 10.31, 41.18], [4.23, 9.6, 39.59], [1.44, 8.2, 39.55], [2.14, 10.31, 37.96], [3.53, 7.49, 37.96], [1.44, 8.19, 36.36], [4.22, 9.6, 36.36], [3.53, 7.49, 34.71], [2.14, 10.28, 34.75], [4.22, 9.6, 33.14], [1.46, 8.17, 33.12], [1.99, 10.32, 31.49], [3.61, 7.43, 31.63], [0.05, 3.98, 42.82], [2.84, 5.38, 42.56], [2.14, 3.27, 41.19], [0.75, 6.08, 41.18], [2.84, 5.38, 39.59], [0.05, 3.97, 39.55], [0.75, 6.09, 37.96], [2.14, 3.27, 37.96], [0.06, 3.98, 36.36], [2.84, 5.38, 36.35], [2.14, 3.28, 34.69], [0.76, 6.08, 34.72], [2.88, 5.37, 33.14], [0.05, 3.97, 33.11], [0.78, 6.03, 31.4], [2.13, 3.33, 31.59]], "relaxed_positions_A": [[-3.48, 10.49, 7.58], [-1.74, 9.18, 8.37], [3.48, 5.55, 8.39], [-3.48, 7.8, 9.04], [3.48, 5.12, 10.59], [-1.74, 10.82, 11.31], [-3.48, 7.31, 11.31], [-3.47, 9.49, 12.07], [3.48, 6.83, 13.57], [5.21, 5.5, 14.33], [-3.48, 9.01, 14.33], [3.48, 4.16, 15.09], [-3.48, 8.54, 16.6], [-1.74, 7.21, 17.35], [3.48, 3.69, 17.35], [3.48, 5.88, 18.11], [-3.48, 10.26, 19.62], [-1.74, 8.93, 20.38], [3.48, 5.41, 20.38], [-3.48, 7.6, 21.13], [3.48, 4.94, 22.64], [-1.74, 10.65, 23.4], [-3.48, 7.13, 23.4], [-3.48, 9.31, 24.15], [3.4, 6.6, 25.66], [5.13, 5.24, 26.42], [-3.65, 8.75, 26.44], [3.41, 3.88, 27.34], [-4.44, 7.55, 28.32], [-2.21, 7.5, 28.57], [-2.83, 9.6, 30.16], [2.95, 5.34, 30.64], [-0.0, 3.45, 7.58], [1.74, 2.14, 8.37], [0.0, 5.55, 8.39], [0.0, 0.76, 9.04], [0.0, 5.12, 10.59], [1.74, 3.78, 11.31], [0.0, 0.27, 11.31], [0.0, 2.45, 12.07], [0.0, 6.83, 13.57], [1.74, 5.5, 14.33], [0.0, 1.98, 14.33], [0.0, 4.16, 15.09], [0.0, 1.5, 16.6], [-5.21, 7.21, 17.35], [0.0, 3.69, 17.35], [0.0, 5.88, 18.11], [0.0, 3.22, 19.62], [1.74, 1.89, 20.38], [0.0, 5.41, 20.38], [0.0, 0.56, 21.13], [0.0, 4.94, 22.64], [1.74, 3.61, 23.4], [0.0, 0.09, 23.4], [0.0, 2.28, 24.15], [0.0, 6.58, 25.65], [1.69, 5.22, 26.44], [-0.16, 1.85, 26.51], [-0.05, 4.03, 27.4], [-0.62, 1.4, 28.72], [-5.59, 8.31, 30.24], [-0.03, 3.87, 30.03], [-1.37, 6.67, 30.65], [-0.0, 10.49, 7.58], [1.74, 9.18, 8.37], [0.0, 12.59, 8.39], [0.0, 7.8, 9.04], [0.0, 12.16, 10.59], [1.74, 10.82, 11.31], [0.0, 7.31, 11.31], [0.0, 9.49, 12.07], [0.0, 13.87, 13.57], [-5.21, 5.5, 14.33], [0.0, 9.01, 14.33], [0.0, 11.2, 15.09], [0.0, 8.54, 16.6], [1.74, 7.21, 17.35], [0.0, 10.73, 17.35], [0.0, 12.92, 18.11], [0.0, 10.26, 19.62], [1.74, 8.93, 20.38], [0.0, 12.45, 20.38], [0.0, 7.6, 21.13], [0.0, 11.98, 22.64], [1.74, 10.65, 23.4], [0.0, 7.13, 23.4], [0.0, 9.31, 24.15], [-0.1, 13.7, 25.68], [1.67, 12.31, 26.36], [0.11, 8.8, 26.34], [-0.03, 10.96, 27.09], [-0.04, 8.15, 28.47], [1.5, 8.18, 30.21], [-0.18, 10.31, 29.43], [-0.24, 12.53, 29.79], [3.48, 10.49, 7.58], [-1.74, 2.14, 8.37], [-3.47, 5.55, 8.39], [3.48, 7.8, 9.04], [-3.47, 5.12, 10.59], [-1.74, 3.78, 11.31], [3.48, 7.31, 11.31], [3.48, 9.49, 12.07], [-3.48, 6.83, 13.57], [-1.74, 5.5, 14.33], [3.48, 9.01, 14.33], [-3.48, 4.16, 15.09], [3.48, 8.54, 16.6], [5.21, 7.21, 17.35], [-3.48, 3.69, 17.35], [-3.48, 5.88, 18.11], [3.48, 10.26, 19.62], [-1.74, 1.89, 20.38], [-3.48, 5.41, 20.38], [3.48, 7.6, 21.13], [-3.48, 4.94, 22.64], [-1.74, 3.61, 23.4], [3.48, 7.13, 23.4], [3.48, 9.31, 24.15], [-3.54, 6.58, 25.6], [-1.8, 5.33, 26.48], [3.37, 8.84, 26.42], [-3.55, 3.98, 27.26], [3.21, 8.06, 28.55], [4.88, 6.64, 29.15], [4.16, 9.6, 30.23], [-4.19, 5.3, 30.7], [5.6, 6.78, 42.9], [-5.52, 8.18, 42.64], [0.73, 13.11, 41.27], [-0.66, 1.84, 41.26], [-5.52, 8.18, 39.67], [5.6, 6.77, 39.63], [-0.66, 1.85, 38.04], [0.73, 13.11, 38.04], [5.6, 6.78, 36.45], [-5.52, 8.2, 36.45], [0.75, 13.12, 34.85], [-0.65, 1.87, 34.83], [-5.52, 8.24, 33.24], [5.62, 6.79, 33.3], [-0.73, 1.82, 31.57], [0.75, 13.19, 31.87], [-4.14, 5.37, 42.9], [-1.35, 6.77, 42.64], [-2.05, 4.66, 41.27], [-3.44, 7.48, 41.26], [-1.35, 6.77, 39.67], [-4.13, 5.36, 39.63], [-3.44, 7.48, 38.04], [-2.05, 4.66, 38.04], [-4.12, 5.37, 36.45], [-1.35, 6.78, 36.43], [-2.04, 4.65, 34.8], [-3.43, 7.48, 34.83], [-1.36, 6.78, 33.25], [-4.14, 5.37, 33.31], [-3.44, 7.49, 31.49], [-2.04, 4.63, 31.67], [-2.75, 9.59, 42.9], [0.04, 10.99, 42.64], [-0.66, 8.88, 41.27], [-2.05, 11.7, 41.26], [0.04, 11.0, 39.67], [-2.74, 9.59, 39.63], [-2.05, 11.7, 38.04], [-0.66, 8.89, 38.04], [-2.75, 9.6, 36.44], [0.04, 10.99, 36.45], [-0.66, 8.87, 34.8], [-2.05, 11.68, 34.83], [0.02, 10.98, 33.29], [-2.75, 9.61, 33.22], [-1.81, 11.72, 31.37], [-0.7, 8.86, 31.68], [1.43, 8.19, 42.9], [4.22, 9.58, 42.64], [3.51, 7.47, 41.27], [2.13, 10.29, 41.26], [4.21, 9.59, 39.67], [1.43, 8.18, 39.63], [2.13, 10.29, 38.04], [3.52, 7.48, 38.04], [1.43, 8.17, 36.44], [4.21, 9.59, 36.45], [3.5, 7.47, 34.8], [2.12, 10.28, 34.83], [4.19, 9.56, 33.23], [1.44, 8.16, 33.22], [2.0, 10.27, 31.55], [3.59, 7.43, 31.7], [0.03, 3.96, 42.9], [2.83, 5.36, 42.64], [2.12, 3.25, 41.27], [0.74, 6.07, 41.26], [2.82, 5.36, 39.67], [0.04, 3.96, 39.63], [0.73, 6.07, 38.04], [2.13, 3.25, 38.04], [0.04, 3.96, 36.43], [2.82, 5.37, 36.43], [2.13, 3.28, 34.77], [0.74, 6.08, 34.8], [2.87, 5.36, 33.21], [0.03, 3.95, 33.21], [0.76, 6.03, 31.45], [2.09, 3.31, 31.64]], "largest_force_eV_per_A": 0.026}, "notes_on_the_results": {"warnings": ["The joined cell has rearranged, moving an atom of S in PtS by 1.7 Å, and another search could end elsewhere.", "The crystals have begun to react or mix, and the values include that. These atoms have lost at least half of their shortest bonds to their own crystal, and are bonded to the other: 3 Pt of PtS (from S to Ti) and 3 S of PtS (from Pt to Ti)."]}, "run_times": ["structure search with the learned potential PET-MAD and D3 (208 atoms): 455 s on 16 vCPUs (AMD EPYC).", "r²SCAN+rVV10 potentials and edges of a bulk crystal in our DFT code (4 atoms): 8 s on 16 vCPUs (Intel Xeon).", "HSE06 band edges of a bulk crystal in our DFT code (4 atoms): 8 s on 16 vCPUs (Intel Xeon).", "r²SCAN+rVV10 relaxation of a slab in our DFT code, 3 runs (80 to 208 atoms): 105 to 2,981 s each on 16 vCPUs (AMD EPYC, Intel Xeon).", "r²SCAN+rVV10 single point of a slab in our DFT code (208 atoms): 463 s on 60 vCPUs (Intel Xeon).", "r²SCAN+rVV10 single point of a slab in our DFT code, 2 runs (80 to 128 atoms): 110 to 175 s each on 16 vCPUs (AMD EPYC, Intel Xeon)."]}